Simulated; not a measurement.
{"material": "Pnma PtSi(100) on P-3m1 Mg₃Nb₆O₁₁(10-10)", "family": "metals on semiconductors and insulators", "design": {"substrate": "Mg3Nb6O11", "film": "PtSi", "fit": 1}, "method": "One abrupt interface between two stoichiometric slabs in vacuum, at 0 K, with the film strained to the substrate. Indices are on the axes of each space group's standard setting. Each crystal was relaxed beforehand in r²SCAN+rVV10 in VASP. The learned potential PET-MAD ranked its faces and endings, and with D3 chose the arrangement, and but for magnetic metals and some other magnets set the film's thinning and inner displacements and each slab's far face, which DFT holds as they are. r²SCAN+rVV10 in our DFT code (PAW, 480 eV, dipole correction) relaxed up to 6 Å on each side of the interface, and the same atoms of each slab alone, for up to three pairs of endings. The values are those of the pair with the highest work of separation less the cost of its two cuts, which is the potential's less what the bare slabs gain in DFT. Band edges are those of the unstrained bulk crystals in HSE06, plus any spin–orbit shift from r²SCAN in VASP, lined up by the atoms' potentials in each slab's middle, and followed to the interface along any field there.", "check_against_measurements": {"summary": "The barriers were compared with published measurements on 249 pairs, whatever face was measured and with a pair's two barriers related by its measured gap, and were 0.45 eV off for electrons and 0.53 for holes (root mean square), with the largest misses on wide gaps. Their differences between two substrates under one metal beat predicting none, though for electrons only narrowly without the gaps of over 5 eV, but those between two metals on one substrate didn't: they were 0.44 eV off against 0.38, though 70% of those measured at 0.2 eV or more had the right sign. The works were compared with those of 62 pairs, mostly from liquid drops on ceramics or glass and then raised by 28% (the median by which the solid metals' calculated surface energies exceed their liquids' measured surface tensions), and were 0.76 J/m² too high on average, most of all on nitrides, SiC and diamond, and their differences were worse than predicting none (1.04 against 0.54 J/m²). The dipole is unchecked. Where two metals' barriers were calculated to differ by 0.65 eV or more, the measured difference was typically a third of that, so a ranking of metals is the calculation's, and may not hold in real contacts. The 25 electron barriers that were calculated at 0.6 eV or less, with 1.5 eV or more for holes, were 0.5 eV too low on average. About a fifth of the library was added after this comparison: most of its magnets, ordered alloys and semimetals, every crystal of over 24 atoms, and those with Pr, Nd or a noble gas. Eleven electron barriers with those metals, seven of them Cr's, were then 0.77 eV off, or 0.43 without Cr on BN, which was 2.2 eV too low. Three more were stopped unfinished.", "properties": {"electron barrier": {"bar": "missed, with an error in a change of substrate of 0.63 eV, against a bar of 0.40 and 1.31 for predicting no change", "least_change_taken_as_resolved": "0.65 eV"}, "hole barrier": {"bar": "missed, with an error in a change of substrate of 0.80 eV, against a bar of 0.40 and 1.71 for predicting no change", "least_change_taken_as_resolved": "0.8 eV"}}, "failed": {"a barrier's change between two metals on one substrate": "an error of 0.44 eV, against a bar of 0.40 and 0.38 for predicting no change", "work of separation": "an error in a change of 1.04 J/m², against a bar of 0.45 and 0.54 for predicting no change"}}, "known_limit": "Against measurements of liquid metals on crystals with a gap, this method's works of separation did worse than predicting no change. They are those of ideal, clean faces, and can be many times the measured ones, above all on diamond, SiC and nitrides.", "warnings": ["Nothing tests how far the two crystals would react in time, or whether this interface could be grown. Other faces, endings or oxygen contents can give very different values."], "caution": "Some of these results are doubtful; see the notes after them.", "substrate": {"formula": "Mg3Nb6O11", "space_group": "P-3m1", "lattice_lengths_A": [6.031, 6.031, 7.445], "face": "(10-10)", "cells_in_the_ending": 1, "outer_planes_before_relaxing": "O, MgNbO₂ at 0.9 Å, Nb₂O₂ at 1.8 Å, MgO at 2.6 Å (the cut goes through a plane of O₂, and leaves it partly filled, with O)", "on_the_relaxed_bare_face": "each element's outermost atom lies at a depth of 0.0 Å for O, 0.9 Å for Nb and 1.1 Å for Mg", "hse06_gap_eV": 1.18, "r2scan_rvv10_gap_without_spin_orbit_coupling_eV": 0.48, "spin_orbit_coupling_included": true, "bare_ionisation_energy_eV": 4.44, "bare_electron_affinity_eV": 3.26}, "film": {"formula": "PtSi", "space_group": "Pnma", "lattice_lengths_A": [5.611, 3.606, 5.932], "face": "(100)", "cells_in_the_ending": 1, "outer_planes_before_relaxing": "Si, Pt₂ at 1.0 Å, Si at 2.0 Å, Si at 2.8 Å", "on_the_relaxed_bare_face": "each element's outermost atom lies at a depth of 0.0 Å for Si and 0.9 Å for Pt", "note": "The lattice lengths are the unstrained crystal's, and the bare levels the strained film's.", "bare_work_function_eV": 4.84}, "fit": "2 cells of PtSi(100) on 1 of Mg₃Nb₆O₁₁(10-10), with [001] along [1-210], in 44.9 Å² and 140 atoms; the film is strained by +3.2% and +1.7% in the plane and −2.4% along its normal", "values": {"electron_barrier_eV": 0.79, "hole_barrier_eV": 0.39, "work_of_separation_J_per_m2": 2.17, "shortest_distance_across_A": 1.72, "interface_dipole_eV": 0.8}, "standard_errors": {"electron_barrier_eV": 0.2, "hole_barrier_eV": 0.2, "interface_dipole_eV": 0.2}, "definitions": {"electron_barrier_eV": "The substrate's conduction edge less the Fermi level.", "hole_barrier_eV": "The Fermi level less the substrate's valence edge.", "work_of_separation_J_per_m2": "The energy to part the interface into two relaxed slabs, with the film still strained.", "shortest_distance_across_A": "The shortest distance between an atom of the substrate and one of the film.", "interface_dipole_eV": "How far joining raises the film's levels against the substrate's, from where a common vacuum level puts them.", "standard_errors": "Rough allowances for tied endings, a field in a slab, charge in r²SCAN's bands or a semimetal's gap on the k-mesh. They aren't statistical, and leave out the method's own error."}, "search": ["the learned potential PET-MAD, with D3's dispersion, relaxed 32 placings, and has a work of separation of 2.29 J/m² for this one", "Mg₃Nb₆O₁₁ ends, before relaxing and in one cell of its face, in O, MgNbO₂ at 0.9 Å, Nb₂O₂ at 1.8 Å, MgO at 2.6 Å (the cut goes through a plane of O₂, and leaves it partly filled, with O)", "PtSi ends, before relaxing and in one cell of its face, in Si, Pt₂ at 1.0 Å, Si at 2.0 Å, Si at 2.8 Å"], "other_endings": [], "bonding": "shortest distance across 1.72 Å (Si–O, the film's atom first); contacts within 1.17 times their covalent radii and 0.7 Å of both atoms' shortest: Si–O 2.2 per nm² at 1.72 Å, Pt–O 2.2 per nm² at 2.19 Å, Si–Nb 4.5 per nm² at 2.63–2.85 Å, Pt–Mg 4.5 per nm² at 2.88 Å, Pt–Nb 2.2 per nm² at 3.11 Å", "structure": {"cell_A": [[6.031, 0.0, 0.0], [0.0, 7.445, 0.0], [0.0, 0.0, 53.76]], "symbols": "O Mg O O Nb O O Nb Nb Mg O Nb Nb O O Nb O Mg O O O Mg O O Nb O O Nb Nb Mg O Nb Nb O O Nb O Mg O O O Mg O O Nb O O Nb Nb Mg O Nb Nb O O Nb O Mg O O O Mg O O Nb O O Nb Nb Mg O Nb Nb O O Nb O Mg O O O Mg O O Nb O O Nb Nb Mg O Nb Nb O O Nb O Mg O O Si Pt Pt Si Si Pt Pt Si Si Pt Pt Si Si Pt Pt Si Si Pt Pt Si Si Pt Pt Si Si Pt Pt Si Si Pt Pt Si Si Pt Pt Si Si Pt Pt Si", "substrate_atoms": 100, "positions_from_the_learned_potential_A": [[4.82, 3.7, 7.05], [3.03, 0.42, 8.17], [3.0, 5.99, 7.97], [0.07, 6.16, 8.12], [5.97, 2.56, 8.04], [4.64, 1.26, 8.83], [1.44, 1.28, 8.77], [4.67, 4.86, 8.7], [1.47, 4.98, 8.89], [0.01, 0.01, 9.69], [3.04, 3.73, 9.62], [1.42, 2.62, 10.43], [4.66, 2.61, 10.44], [1.44, 6.15, 10.52], [4.62, 6.17, 10.45], [6.01, 4.86, 11.27], [0.02, 1.3, 11.28], [3.07, 6.89, 11.43], [3.03, 1.41, 11.36], [1.5, 3.71, 12.26], [4.51, 3.72, 12.25], [0.0, 0.57, 13.14], [0.0, 6.05, 13.14], [3.02, 6.16, 13.25], [3.02, 2.58, 13.27], [1.6, 1.28, 14.06], [4.43, 1.28, 14.06], [1.62, 4.86, 14.07], [4.41, 4.86, 14.07], [3.02, 0.0, 14.88], [6.03, 3.72, 14.88], [4.41, 2.58, 15.69], [1.62, 2.58, 15.69], [4.43, 6.16, 15.7], [1.6, 6.16, 15.7], [3.02, 4.86, 16.49], [3.02, 1.28, 16.51], [6.03, 6.88, 16.62], [6.03, 1.39, 16.62], [4.52, 3.72, 17.49], [1.51, 3.72, 17.49], [3.02, 0.57, 18.36], [3.02, 6.05, 18.36], [6.03, 6.16, 18.47], [0.0, 2.58, 18.49], [4.62, 1.28, 19.29], [1.41, 1.28, 19.29], [4.63, 4.86, 19.3], [1.4, 4.86, 19.3], [6.03, 0.0, 20.1], [3.02, 3.72, 20.1], [1.4, 2.58, 20.91], [4.63, 2.58, 20.91], [1.41, 6.16, 20.92], [4.62, 6.16, 20.92], [6.03, 4.86, 21.72], [6.03, 1.28, 21.73], [3.02, 6.88, 21.84], [3.02, 1.39, 21.84], [1.51, 3.72, 22.71], [4.52, 3.72, 22.71], [0.0, 0.57, 23.58], [0.0, 6.05, 23.58], [3.02, 6.16, 23.7], [3.02, 2.58, 23.71], [1.6, 1.28, 24.51], [4.43, 1.28, 24.51], [1.62, 4.86, 24.52], [4.41, 4.86, 24.52], [3.02, 0.0, 25.33], [6.03, 3.72, 25.33], [4.41, 2.58, 26.13], [1.62, 2.58, 26.13], [4.43, 6.16, 26.14], [1.6, 6.16, 26.14], [3.02, 4.86, 26.94], [3.02, 1.28, 26.96], [6.03, 6.88, 27.07], [6.03, 1.39, 27.07], [4.53, 3.72, 27.93], [1.51, 3.73, 27.94], [3.02, 0.57, 28.85], [3.01, 6.03, 28.79], [6.03, 6.13, 28.89], [0.01, 2.57, 28.95], [4.65, 1.29, 29.7], [1.39, 1.3, 29.7], [4.64, 4.87, 29.74], [1.4, 4.88, 29.79], [6.01, 0.01, 30.48], [3.02, 3.73, 30.54], [1.44, 2.59, 31.42], [4.6, 2.6, 31.41], [1.4, 6.23, 31.28], [4.59, 6.17, 31.33], [6.0, 4.95, 32.23], [6.0, 1.17, 32.21], [2.99, 6.92, 32.38], [3.03, 1.36, 31.92], [4.61, 3.75, 33.02], [5.16, 1.88, 46.71], [3.89, 3.74, 45.92], [1.39, 1.88, 45.83], [0.17, 3.74, 45.01], [3.23, 1.89, 44.24], [4.59, 3.75, 43.15], [0.92, 1.88, 43.07], [2.25, 3.74, 42.21], [5.21, 1.89, 41.4], [3.89, 3.74, 40.42], [1.52, 1.89, 40.39], [0.2, 3.73, 39.4], [3.21, 1.82, 38.64], [4.54, 3.65, 37.7], [0.85, 1.8, 37.71], [2.18, 3.68, 36.75], [5.21, 1.99, 35.81], [3.77, 3.87, 35.04], [1.48, 1.86, 34.98], [1.7, 3.87, 33.83], [5.16, 5.61, 46.71], [3.89, 0.02, 45.92], [1.39, 5.61, 45.83], [0.17, 0.02, 45.01], [3.23, 5.61, 44.24], [4.59, 0.03, 43.15], [0.92, 5.61, 43.07], [2.25, 0.02, 42.21], [5.21, 5.61, 41.4], [3.89, 0.02, 40.42], [1.52, 5.61, 40.39], [0.2, 0.01, 39.4], [3.19, 5.56, 38.63], [4.52, 7.37, 37.7], [0.86, 5.52, 37.55], [2.19, 7.44, 36.66], [5.26, 5.69, 35.75], [3.97, 0.1, 34.94], [1.41, 6.12, 34.61], [6.01, 0.47, 33.8]], "relaxed_positions_A": [[4.82, 3.7, 7.05], [3.03, 0.42, 8.17], [3.0, 5.99, 7.97], [0.07, 6.16, 8.12], [5.97, 2.56, 8.04], [4.64, 1.26, 8.83], [1.44, 1.28, 8.77], [4.67, 4.86, 8.7], [1.47, 4.98, 8.89], [0.01, 0.01, 9.69], [3.04, 3.73, 9.62], [1.42, 2.62, 10.43], [4.66, 2.61, 10.44], [1.44, 6.15, 10.52], [4.62, 6.17, 10.45], [6.01, 4.86, 11.27], [0.02, 1.3, 11.28], [3.07, 6.89, 11.43], [3.03, 1.41, 11.36], [1.5, 3.71, 12.26], [4.51, 3.72, 12.25], [0.0, 0.57, 13.14], [0.0, 6.05, 13.14], [3.02, 6.16, 13.25], [3.02, 2.58, 13.27], [1.6, 1.28, 14.06], [4.43, 1.28, 14.06], [1.62, 4.86, 14.07], [4.41, 4.86, 14.07], [3.02, 0.0, 14.88], [6.03, 3.72, 14.88], [4.41, 2.58, 15.69], [1.62, 2.58, 15.69], [4.43, 6.16, 15.7], [1.6, 6.16, 15.7], [3.02, 4.86, 16.49], [3.02, 1.28, 16.51], [6.03, 6.88, 16.62], [6.03, 1.39, 16.62], [4.52, 3.72, 17.49], [1.51, 3.72, 17.49], [3.02, 0.57, 18.36], [3.02, 6.05, 18.36], [6.03, 6.16, 18.47], [0.0, 2.58, 18.49], [4.62, 1.28, 19.29], [1.41, 1.28, 19.29], [4.63, 4.86, 19.3], [1.4, 4.86, 19.3], [6.03, 0.0, 20.1], [3.02, 3.72, 20.1], [1.4, 2.58, 20.91], [4.63, 2.58, 20.91], [1.41, 6.16, 20.92], [4.62, 6.16, 20.92], [6.03, 4.86, 21.72], [6.03, 1.28, 21.73], [3.02, 6.88, 21.84], [3.02, 1.39, 21.84], [1.51, 3.72, 22.71], [4.52, 3.72, 22.71], [0.0, 0.57, 23.58], [0.0, 6.05, 23.58], [3.02, 6.16, 23.7], [3.02, 2.58, 23.71], [1.6, 1.28, 24.51], [4.43, 1.28, 24.51], [1.62, 4.86, 24.52], [4.41, 4.86, 24.52], [3.02, 0.0, 25.33], [6.03, 3.72, 25.33], [4.41, 2.58, 26.13], [1.62, 2.58, 26.13], [4.43, 6.16, 26.14], [1.6, 6.16, 26.14], [3.02, 4.86, 26.94], [3.02, 1.28, 26.96], [6.03, 6.88, 27.07], [6.03, 1.39, 27.07], [4.52, 3.72, 27.93], [1.51, 3.72, 27.94], [3.03, 0.56, 28.84], [3.02, 6.03, 28.8], [6.03, 6.13, 28.89], [0.0, 2.58, 28.94], [4.65, 1.28, 29.7], [1.39, 1.29, 29.7], [4.63, 4.86, 29.74], [1.4, 4.86, 29.77], [6.02, -0.02, 30.47], [3.02, 3.7, 30.55], [1.46, 2.55, 31.37], [4.6, 2.58, 31.4], [1.44, 6.2, 31.29], [4.58, 6.16, 31.33], [6.01, 4.94, 32.2], [6.02, 1.13, 32.19], [3.0, 6.92, 32.37], [3.03, 1.36, 31.93], [4.7, 3.7, 33.06], [5.21, 1.94, 46.7], [3.94, 3.8, 45.91], [1.44, 1.93, 45.82], [0.22, 3.8, 45.0], [3.28, 1.94, 44.23], [4.64, 3.8, 43.14], [0.97, 1.94, 43.06], [2.3, 3.8, 42.2], [5.26, 1.94, 41.39], [3.94, 3.79, 40.41], [1.57, 1.94, 40.38], [0.25, 3.79, 39.39], [3.23, 1.9, 38.61], [4.57, 3.74, 37.72], [0.86, 1.88, 37.72], [2.2, 3.76, 36.73], [5.26, 2.03, 35.81], [3.83, 3.87, 35.06], [1.49, 1.89, 34.98], [1.75, 3.91, 33.86], [5.21, 5.66, 46.7], [3.94, 0.07, 45.91], [1.44, 5.66, 45.82], [0.22, 0.07, 45.0], [3.28, 5.66, 44.23], [4.64, 0.08, 43.14], [0.97, 5.66, 43.06], [2.3, 0.07, 42.2], [5.26, 5.66, 41.39], [3.94, 0.07, 40.41], [1.57, 5.66, 40.38], [0.25, 0.06, 39.39], [3.22, 5.63, 38.6], [4.54, 7.47, 37.72], [0.87, 5.61, 37.58], [2.21, 7.5, 36.65], [5.29, 5.71, 35.7], [4.01, 0.13, 34.98], [1.45, 6.14, 34.67], [6.05, 0.48, 33.78]], "largest_force_eV_per_A": 0.042}, "notes_on_the_results": {"warnings": ["Mg₃Nb₆O₁₁'s bare levels, and so the dipole, are those of its partly filled plane, and may be far from a real surface's. So may the line-up, where the crystals hardly bond.", "The Fermi level has reached r²SCAN's own valence band, whose carriers hold it back, so the barriers are less sure. The edges are read just behind the relaxed atoms.", "The joined cell has rearranged, moving an atom of Si in PtSi by 1.5 Å, and another search could end elsewhere.", "Alone, the slab of PtSi has rearranged, moving an atom of Si by 1.5 Å, much as in the joined cell. Its bare levels are that slab's, and the work is measured against it."]}, "run_times": ["structure search with the learned potential PET-MAD and D3 (140 atoms): 270 s on 16 vCPUs (AMD EPYC).", "r²SCAN+rVV10 potentials and edges of a bulk crystal in our DFT code (20 atoms): 6 s on 16 vCPUs (AMD EPYC).", "HSE06 band edges of a bulk crystal in our DFT code (20 atoms): 12 s on 16 vCPUs (AMD EPYC).", "r²SCAN+rVV10 relaxation of a slab in our DFT code, 3 runs (40 to 140 atoms): 65 to 604 s each on 16 vCPUs (AMD EPYC, Intel Xeon).", "r²SCAN+rVV10 single point of a slab in our DFT code, 3 runs (40 to 140 atoms): 39 to 373 s each on 16 vCPUs (Intel Xeon)."]}